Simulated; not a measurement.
{"formula": "BeP2", "space_group": "P2_1/c", "property": "orbital make-up of the electronic states", "method": {"name": "r²SCAN, with Löwdin's projections of the states", "program": "our DFT code", "known_error": "In our tests on 61 crystals, our DFT code and VASP agreed within 0.05 eV on a centre and 1 point on a share nine times in ten, but another choice of orbitals often changes a share by 10 to 60% of itself, and typically moves a centre by 0.1 eV, or by 0.3 for an early metal's d and 0.7 for a metal's p."}, "notes": ["Our DFT code projects the states on free atoms' orbitals, made orthogonal by Löwdin's method, and our own script averages over energy, so counts and shares are approximate.", "A shell's centre is the mean energy of the middle 80% of its filled states, over all its element's atoms, and its marks are the means around their 10% and 90% points. Its count includes its share of the bonds, so a formally empty shell has one too.", "Energies are from the valence-band top, and states are counted down to −17 eV. A shell may have gaps between its marks, so its centre is a mean and needn't be a level. Weight in a distant band can pull a mark far out, and the centre too.", "The shares of the highest filled and the lowest empty state are means over any states that are degenerate with them. Those within 0.3 eV can differ, since a flatter band nearby can outweigh that state.", "The remaining notes are on the crystal's structure and ground state.", "The gap in r²SCAN is typically 20 to 30% too narrow, by our tests."], "caution": "Some of these results are doubtful; see the notes after them.", "structure": {"cell": {"a": 8.202, "b": 6.884, "c": 7.078, "beta": 102.45}, "sites": [["Be", "4e", 0.0906, 0.2495, 0.3974], ["Be", "4e", 0.3876, 0.5944, 0.2224], ["P", "4e", 0.057, 0.7464, 0.8894], ["P", "4e", 0.2367, 0.5129, 0.4303], ["P", "4e", 0.24, 0.5105, 0.9386], ["P", "4e", 0.3889, 0.5808, 0.7213]], "relaxed_in": "r²SCAN", "starting_structure": "a guess, made by putting other elements into another crystal's structure, and relaxing or resizing it with learned potentials"}, "values": {"filled_shells": {"P 3p": {"electrons_per_atom": 3.4, "centre_eV": -3.74, "lower_mark_eV": -8.4, "upper_mark_eV": -1.3}}, "shares_within_0.3_eV_of_the_valence_band_top_percent": {"P 3p": 69, "the rest": 31}, "shares_within_0.3_eV_of_the_conduction_band_bottom_percent": {"P 3p": 49, "the rest": 51}, "shares_of_the_highest_filled_state_percent": {"P 3p": 71, "the rest": 29}, "shares_of_the_lowest_empty_state_percent": {"P 3p": 49, "the rest": 51}}, "ground_state": {"method": "r²SCAN", "program": "our DFT code", "energy_above_hull_meV_per_atom": 0, "magnetic_order": "none"}, "notes_on_the_results": {"notes": ["The rest of the states lies in shells that aren't named, such as most elements' outer s, or in no orbital, as between the atoms. At the conduction-band bottom it is so large that the named shells are a poor description."]}, "run_times": {"this_property": ["Our DFT code, r²SCAN single point with density of states (24 atoms, 48 k-points, 448-point k-mesh for the density of states): 25 s on 16 vCPUs (AMD EPYC)."]}}